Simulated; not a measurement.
{"formula": "Ra2SnO4", "space_group": "I4/mmm", "property": "band gap", "method": {"name": "HSE06, without phonons or spin–orbit coupling, but for the values that name the coupling", "program": "dft", "known_error": "In our tests on 31 oxides and halides of Zn, Cd, Ga, In, Ge, Sn or Sb, HSE06's gap was nearly always narrower than the measured one, by 0.55 eV on average."}, "notes": ["HSE06's band edges were sought on its k-mesh, at points where the ground state's bands lie at or near their edges, and where its own levels pointed to a narrower gap. So a place that symmetry doesn't fix is usually taken from those bands, and is only rough.", "The change that spin–orbit coupling makes to the gap is from HSE06 made self-consistent with it.", "Coordinates of k are in the reciprocal axes of the conventional cell.", "The remaining notes are on the crystal's structure and ground state.", "Nearly all the compounds of Ra from which the hull is built are copies of like elements' compounds, so a missing competing phase is likelier than usual."], "structure": {"cell": {"a": 4.216, "c": 13.74}, "sites": [["Ra", "4e", 0, 0, 0.3542], ["Sn", "2a", 0, 0, 0], ["O", "4c", 0, 0.5, 0], ["O", "4e", 0, 0, 0.1501]], "relaxed_in": "r²SCAN", "starting_structure": "a guess, made by putting other elements into another crystal's structure, with its cell estimated from like compounds, by learned potentials and a fit to DFT's volumes"}, "values": {"band_gap_eV": 3.81, "gap_type": "indirect", "valence_top_at": "near k = (0.3, 0.01, 0)", "conduction_bottom_at": "Γ", "least_direct_gap_eV": 4.22, "least_direct_gap_at": "Γ", "band_gap_with_spin_orbit_eV": 3.79, "least_direct_gap_with_spin_orbit_eV": 4.1}, "ground_state": {"method": "r²SCAN", "program": "dft", "energy_above_hull_meV_per_atom": 0, "band_gap_eV": 2.95, "band_gap_with_spin_orbit_eV": 2.94, "magnetic_order": "none"}, "run_times": {"this_property": ["HSE06 single point with band energies, 2 runs (7 atoms): 7 s (72 k-points, bands at 2 k-points) and 7 s (32 k-points, bands at 1 k-point) on 16 vCPUs (AMD EPYC).", "HSE06+SOC single point with band energies (7 atoms, 32 k-points, bands at 1 k-point): 2.2 min on 32 vCPUs (AMD EPYC).", "Together these used 76 vCPU-minutes."]}}